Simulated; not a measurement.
{"series": "Selective deposition: each precursor on a layer of aniline on Ru(0001), with a quarter layer of O in hcp hollows (2×2)", "what_changes": "the precursor", "about": "These values are gathered from the members' own records, and the series may have further members that aren't given here. A pair of members is compared in the methods that have both. The methods disagree on it if two put it in opposite orders, each by more than any stated margin, and it's otherwise too close to tell if one is within that margin. Signs are counted likewise. A percentage is null where the mean size is within the margin. Agreement between methods doesn't show that they're right.", "quantities": [{"quantity": "the whole precursor's adsorption energy on the full layer, in eV", "methods_and_checks": ["Plane-wave PAW DFT on slabs in the DFT code. Learned potentials proposed the structures, r²SCAN+rVV10 converged them, and any other method is a single point on those. Energies have no zero-point terms. Each member has the fastest of its searched reactions, by transition-state theory at 250 °C and 10 Pa, so the sort can change along the series. A product can fall back until its by-product leaves, or until a further step uses it up, which is assumed to take a second. An H atom that splits off an arriving molecule on a metal is assumed not to return. The layer is one packing in a small periodic cell, on an ideal slab, and a missing molecule repeats in every cell. A real layer has a range of gaps, and boundaries and dirt, and can spread aside to make room. A co-reactant can also change it, as by hydrolysing a silane's remaining ligands. So these numbers don't say whether a real film grows. No barrier in a layer has been checked against a measurement. Forty cases on layers were searched again, from another seed and with twice the effort. In r²SCAN+rVV10, 76 bound states moved by 0.06 eV on average (5% of the binding), and three were lower by 0.2 to 0.9 eV. 126 reactions' tops moved by 0.15 eV (13% of their mean distance from the gas's level): 12 were lower by 0.2 to 1.3 eV, and 14 higher by 0.2 to 1.0. So the fastest rate at 250 °C moved over a hundredfold on 17 of 75 faces. Both searches share their potentials and their rules for sites, and can miss the same path. These are calculated steps on ideal slabs, and no forecast of whether or where a film grows, even where the methods agree. A rule that we built on such steps called 22 of 50 published cases of selective deposition rightly (44%), where always saying “no selectivity” gets 25."], "members": [{"member": "Hf(NMe₂)₄ [tetrakis(dimethylamido)hafnium]", "r²SCAN+rVV10": -0.72, "rev-vdW-DF2": -0.61, "optB88-vdW": -0.88}, {"member": "HfCl₄ [hafnium tetrachloride]", "r²SCAN+rVV10": -0.44, "rev-vdW-DF2": -0.32, "optB88-vdW": -0.5}, {"member": "MoCl₅ [molybdenum pentachloride]", "note": "It's held by a transfer of charge, with no bond, and so this depends on its coverage.", "r²SCAN+rVV10": -1.67, "rev-vdW-DF2": -1.29, "optB88-vdW": -1.56}, {"member": "MoO₂Cl₂ [dichlorodioxomolybdenum]", "r²SCAN+rVV10": -0.73, "rev-vdW-DF2": -0.57, "optB88-vdW": -0.77}, {"member": "Ru(EtCp)₂ [bis(ethylcyclopentadienyl)ruthenium]", "r²SCAN+rVV10": -0.71, "rev-vdW-DF2": -0.6, "optB88-vdW": -0.85}, {"member": "Ru(tmm)(CO)₃ [tricarbonyl(trimethylenemethane)ruthenium]", "r²SCAN+rVV10": -0.54, "rev-vdW-DF2": -0.37, "optB88-vdW": -0.63}], "agreement": {"margin": 0.1, "all methods": {"on_each_member's_sign": {"agree": 6, "disagree": 0}, "on_each_pair's_order": {"agree": 11, "disagree": 0, "too_close_to_tell": 4}}, "rev-vdW-DF2 against r²SCAN+rVV10": {"on_each_member's_sign": {"agree": 6, "disagree": 0}, "on_each_pair's_order": {"agree": 11, "disagree": 0, "too_close_to_tell": 4}, "mean_difference": 0.175, "mean_absolute_difference_as_percent_of_the_mean_size": 21.8, "mean_absolute_difference_in_changes_between_members_as_percent_of_their_mean_size": 23.3}, "optB88-vdW against r²SCAN+rVV10": {"on_each_member's_sign": {"agree": 6, "disagree": 0}, "on_each_pair's_order": {"agree": 11, "disagree": 0, "too_close_to_tell": 4}, "mean_difference": -0.0633, "mean_absolute_difference_as_percent_of_the_mean_size": 12.5, "mean_absolute_difference_in_changes_between_members_as_percent_of_their_mean_size": 25.0}}}, {"quantity": "the energy of the fastest reaction's top on the full layer, from the reactants, in eV"}, {"quantity": "the whole precursor's adsorption energy on the layer with one molecule missing, in eV", "methods_and_checks": ["Plane-wave PAW DFT on slabs in the DFT code. Learned potentials proposed the structures, r²SCAN+rVV10 converged them, and any other method is a single point on those. Energies have no zero-point terms. Each member has the fastest of its searched reactions, by transition-state theory at 250 °C and 10 Pa, so the sort can change along the series. A product can fall back until its by-product leaves, or until a further step uses it up, which is assumed to take a second. An H atom that splits off an arriving molecule on a metal is assumed not to return. The layer is one packing in a small periodic cell, on an ideal slab, and a missing molecule repeats in every cell. A real layer has a range of gaps, and boundaries and dirt, and can spread aside to make room. A co-reactant can also change it, as by hydrolysing a silane's remaining ligands. So these numbers don't say whether a real film grows. No barrier in a layer has been checked against a measurement. Forty cases on layers were searched again, from another seed and with twice the effort. In r²SCAN+rVV10, 76 bound states moved by 0.06 eV on average (5% of the binding), and three were lower by 0.2 to 0.9 eV. 126 reactions' tops moved by 0.15 eV (13% of their mean distance from the gas's level): 12 were lower by 0.2 to 1.3 eV, and 14 higher by 0.2 to 1.0. So the fastest rate at 250 °C moved over a hundredfold on 17 of 75 faces. Both searches share their potentials and their rules for sites, and can miss the same path. These are calculated steps on ideal slabs, and no forecast of whether or where a film grows, even where the methods agree. A rule that we built on such steps called 22 of 50 published cases of selective deposition rightly (44%), where always saying “no selectivity” gets 25."], "members": [{"member": "Hf(NMe₂)₄ [tetrakis(dimethylamido)hafnium]", "r²SCAN+rVV10": -1.18, "rev-vdW-DF2": -0.91, "optB88-vdW": -1.33}, {"member": "HfCl₄ [hafnium tetrachloride]", "r²SCAN+rVV10": -2.2, "rev-vdW-DF2": -1.77, "optB88-vdW": -2.05}, {"member": "MoCl₅ [molybdenum pentachloride]", "r²SCAN+rVV10": -3.7, "rev-vdW-DF2": -2.88, "optB88-vdW": -3.08}, {"member": "MoO₂Cl₂ [dichlorodioxomolybdenum]", "r²SCAN+rVV10": -2.09, "rev-vdW-DF2": -1.62, "optB88-vdW": -1.74}, {"member": "Ru(EtCp)₂ [bis(ethylcyclopentadienyl)ruthenium]", "r²SCAN+rVV10": -0.87, "rev-vdW-DF2": -0.65, "optB88-vdW": -1.08}, {"member": "Ru(tmm)(CO)₃ [tricarbonyl(trimethylenemethane)ruthenium]", "r²SCAN+rVV10": -1.03, "rev-vdW-DF2": -0.82, "optB88-vdW": -1.14}], "agreement": {"margin": 0.1, "all methods": {"on_each_member's_sign": {"agree": 6, "disagree": 0}, "on_each_pair's_order": {"agree": 13, "disagree": 0, "too_close_to_tell": 2}}, "rev-vdW-DF2 against r²SCAN+rVV10": {"on_each_member's_sign": {"agree": 6, "disagree": 0}, "on_each_pair's_order": {"agree": 14, "disagree": 0, "too_close_to_tell": 1}, "mean_difference": 0.403, "mean_absolute_difference_as_percent_of_the_mean_size": 21.9, "mean_absolute_difference_in_changes_between_members_as_percent_of_their_mean_size": 21.3}, "optB88-vdW against r²SCAN+rVV10": {"on_each_member's_sign": {"agree": 6, "disagree": 0}, "on_each_pair's_order": {"agree": 14, "disagree": 0, "too_close_to_tell": 1}, "mean_difference": 0.108, "mean_absolute_difference_as_percent_of_the_mean_size": 14.4, "mean_absolute_difference_in_changes_between_members_as_percent_of_their_mean_size": 31.8}}}, {"quantity": "the energy of the fastest reaction's top on the layer with one molecule missing, from the reactants, in eV"}]}